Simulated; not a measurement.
{"title": "Ordered monolayers of R–OH (R = dodecyl) on bare monoclinic HfO₂(001)", "method": "Plane-wave PAW DFT in VASP 6.6.1, at 0 K with no vibrations. rev-vdW-DF2 relaxed the structures, and r²SCAN+rVV10, optB88-vdW and BEEF-vdW are single points on those. The three vdW-DFs use VASP's recommended PAW datasets at 500 eV, and r²SCAN+rVV10 harder ones at 600 eV. The single points have real-space projectors, a dipole correction and on a metal a finer mesh of k-points than the relaxations. Smearing is Gaussian, of 0.15 eV on a metal and otherwise 0.03, and energies are extrapolated to none. At each density, rigid molecules with extended chains were packed from random starts, the learned potential PET-MAD-S with D3 relaxed and varied the best of those, and DFT relaxed the lowest few. The free molecule is the lowest of up to four conformers, with its chain extended. A second search on the potential began from the lowest arrangements of the heads and their protons that it had found with ethyl tails.", "known_errors": "This kind of calculation missed our marks against measured monolayers, each of which was compared at its measured density, or else at the one with the lowest energy per molecule. For 33 layers the change of work function was off by 0.5 to 0.6 eV (69 to 87%, by the functional), mostly too negative, which is about as poor as guessing one value. Only 8 of those were measured from a clean face, and there rev-vdW-DF2 was off by 0.4 eV (56%). The tilts of 22 were off by 23° (109%), mostly too large. The thicknesses of 13 were off by 18%, and the densities of 18 by 19%, both mostly too small. The energies are unchecked. A second, harder search of 55 random layers found a packing over 0.1 eV lower for 3 of them, by up to 0.3 eV (16%). It moved their changes of work function, which depend strongly on the packing, by about 0.14 eV (12%) on average, and by up to 1.6 eV. Finer k-points moved 16 layers' energies by at most 0.02 eV (0.3% on average). The layer is a perfect crystal with at most three molecules in its cell, on a flat face. So small a cell can space the heads unevenly, which overstates a layer's crowding. A real layer has disordered chains, domains and pinholes, and may rebuild the face, as thiolates do on Cu, Ag and Au by binding adatoms. The search started from the stated form of the head, with acidic protons free to move, so another form may be lower. No barrier to forming the layer, or to its falling apart, was calculated. The energies leave out the entropy that a gas loses on binding, and any solvent, so they don't by themselves say which density forms. ", "face": {"name": "bare monoclinic HfO₂(001)", "made": "The slab was cut from the bulk crystal, with 4 trilayers, of which the lowest is held. Its back is bare and relaxed. It keeps the lattice constants of r²SCAN+rVV10, and was relaxed again in each layer's own cell.", "reference": "In some cells the clean face takes another form, which in rev-vdW-DF2 lowers its energy by 0.26 eV per nm², and changes its work function by +0.32 eV. The energies and changes of work function all count from that form, whose gain per area and vacuum level are from runs in one such cell."}, "molecule": {"formula": "C₁₂H₂₆O", "smiles": "OCCCCCCCCCCCC", "R": "dodecyl"}, "equation": "R–OH → RO* + H*", "notation": "* marks what is on the face, and a negative energy is downhill from the clean face and the gas. The H* is on one of the face's anions. A tilt is from the face's normal, and the thickness runs from the clean face's highest atom to each molecule's highest, both other than H, and is averaged over the cell's molecules. The change of work function is that of the vacuum level over the face, against that under the slab. It leaves out band bending.", "layers": [{"molecules_per_nm²": 3.79, "area_per_molecule_Å²": 26.4, "molecules_in_the_cell": 1, "k_points": "3×3", "energy_of_the_equation_per_molecule_eV": {"rev-vdW-DF2": -2.95, "r²SCAN+rVV10": -3.19, "optB88-vdW": -3.43, "BEEF-vdW": -2.22}, "energy_per_area_in_rev-vdW-DF2_eV_per_nm²": -11.2, "change_of_work_function_eV": {"rev-vdW-DF2": -1.86, "r²SCAN+rVV10": -1.85, "optB88-vdW": -1.86, "BEEF-vdW": -1.82}, "tilt_of_each_tail_degrees": [49], "thickness_Å": 10.6, "gauche_bonds_within_the_cell's_tails": 0, "each_molecule's_bonds_to_the_face_Å": ["O–Hf 2.12, O–Hf 2.16"], "packings_relaxed_with_the_potential": 195, "DFT's_other_packings_above_it_eV_per_molecule": [0.04, 0.05]}, {"molecules_per_nm²": 2.53, "area_per_molecule_Å²": 39.6, "molecules_in_the_cell": 2, "k_points": "2×3", "energy_of_the_equation_per_molecule_eV": {"rev-vdW-DF2": -2.95, "r²SCAN+rVV10": -3.13, "optB88-vdW": -3.42, "BEEF-vdW": -2.44}, "energy_per_area_in_rev-vdW-DF2_eV_per_nm²": -7.4, "change_of_work_function_eV": {"rev-vdW-DF2": -1.29, "r²SCAN+rVV10": -1.28, "optB88-vdW": -1.29, "BEEF-vdW": -1.25}, "tilt_of_each_tail_degrees": [63, 66], "thickness_Å": 8.2, "gauche_bonds_within_the_cell's_tails": 0, "each_molecule's_bonds_to_the_face_Å": ["O–Hf 2.08, O–Hf 2.18", "O–Hf 2.00"], "packings_relaxed_with_the_potential": 423, "DFT's_other_packings_above_it_eV_per_molecule": [0.03, 0.06], "notes_on_the_results": {"doubts": ["One of the face's O has moved by 1.5 Å under the layer, and the values include that change of the face."]}}], "between_the_densities": {"molecules_per_nm²_with_the_lowest_energy_per_molecule": {"rev-vdW-DF2": 2.53, "r²SCAN+rVV10": 3.79, "optB88-vdW": 3.79, "BEEF-vdW": 2.53}, "one_density_is_within_0.05_eV_of_the_lowest_in_every_method": false, "energy_of_each_added_molecule_eV": {"from 2.53 to 3.79 per nm²": {"rev-vdW-DF2": -2.9, "r²SCAN+rVV10": -3.3, "optB88-vdW": -3.4, "BEEF-vdW": -1.8}}, "note": "An added molecule's energy is a small difference between two layers, which magnifies their errors several times."}, "structure_of_one_layer": {"molecules_per_nm²": 3.79, "cell_Å": [[5.089, 0.0, 0.0], [0.0, 5.184, 0.0], [0.0, 0.0, 48.0]], "atoms_Å": ["O 4.04 3.69 1.00 held", "O 1.29 1.03 1.26 held", "Hf 2.81 4.95 1.89 held", "Hf 0.11 2.40 2.10 held", "O 1.55 3.67 2.67 held", "O 3.63 1.30 3.00 held", "O 3.94 3.97 3.57", "O 0.86 1.61 4.02", "Hf 2.49 2.80 4.46", "Hf 4.74 0.22 4.83", "O 1.26 4.19 5.27", "O 3.16 1.28 5.74", "O 3.62 3.82 6.13", "O 0.40 0.94 6.74", "Hf 2.08 4.96 7.06", "Hf 4.34 2.41 7.51", "O 0.88 3.55 7.91", "O 2.75 1.31 8.39", "O 3.21 3.96 8.69", "O -0.06 1.77 9.50", "Hf 1.71 2.78 9.79", "Hf 3.79 0.21 10.03", "O 0.53 4.44 10.59", "O 2.36 1.24 10.95", "O 3.01 3.80 11.19", "C 2.96 3.56 12.60", "C 4.25 2.90 13.10", "C 4.02 2.07 14.36", "C 5.29 1.34 14.83", "C 5.03 0.38 15.99", "C 6.29 -0.33 16.48", "C 6.01 -1.31 17.62", "C 7.26 -2.01 18.15", "C 6.97 -2.98 19.30", "C 8.23 -3.66 19.85", "C 7.95 -4.61 21.01", "C 9.21 -5.27 21.56", "H 2.11 2.90 12.81", "H 2.78 4.53 13.12", "H 5.04 3.65 13.26", "H 4.61 2.23 12.29", "H 3.23 1.32 14.16", "H 3.64 2.70 15.18", "H 5.72 0.78 13.98", "H 6.05 2.09 15.12", "H 4.28 -0.37 15.68", "H 4.57 0.94 16.83", "H 7.04 0.42 16.81", "H 6.76 -0.88 15.64", "H 5.52 -0.77 18.46", "H 5.28 -2.07 17.29", "H 7.76 -2.55 17.33", "H 7.99 -1.25 18.49", "H 6.26 -3.75 18.96", "H 6.47 -2.43 20.12", "H 8.95 -2.89 20.18", "H 8.73 -4.21 19.03", "H 7.44 -4.06 21.82", "H 7.23 -5.39 20.68", "H 9.73 -5.84 20.77", "H 8.98 -5.97 22.38", "H 9.92 -4.52 21.94", "H 1.20 5.15 10.88"]}, "run_times": ["rev-vdW-DF2 relaxation of a molecule in VASP, with the learned potential PET-MAD-S choosing the steps, 2 runs (39 atoms): 307 to 348 s each on 32 vCPUs (AMD EPYC).", "single points of a molecule in VASP, in rev-vdW-DF2, optB88-vdW, BEEF-vdW (39 atoms): 486 s on 32 vCPUs (AMD EPYC).", "single points of a molecule in VASP, in r²SCAN+rVV10 (39 atoms): 448 s on 32 vCPUs (AMD EPYC).", "search over packings with the learned potential PET-MAD-S and D3, 6 runs (33 to 63 atoms): 139 to 342 s each on 16 vCPUs (AMD EPYC, Intel Xeon).", "rev-vdW-DF2 relaxation in VASP, with the learned potential PET-MAD-S choosing the steps, 8 runs (63 to 150 atoms): 209 to 1,740 s each on 32 vCPUs (AMD EPYC, Intel Xeon).", "rev-vdW-DF2 relaxation in VASP, with the learned potential PET-MAD-S choosing the steps, 2 runs (24 atoms): 178 to 405 s each on 16 vCPUs (AMD EPYC).", "single points in VASP, in rev-vdW-DF2, optB88-vdW, BEEF-vdW, 3 runs (63 to 150 atoms): 216 to 1,305 s each on 32 vCPUs (AMD EPYC, Intel Xeon).", "single points in VASP, in r²SCAN+rVV10, 4 runs (24 to 150 atoms): 299 to 2,998 s each on 32 vCPUs (AMD EPYC).", "single points in VASP, in rev-vdW-DF2, with spin, 2 runs (63 to 150 atoms): 267 to 1,090 s each on 32 vCPUs (AMD EPYC, Intel Xeon).", "single points in VASP, in rev-vdW-DF2, optB88-vdW, BEEF-vdW (24 atoms): 341 s on 16 vCPUs (AMD EPYC).", "search over packings with the learned potential PET-MAD-S and D3, 6 runs (90 to 150 atoms): 751 to 1,213 s each on 32 vCPUs (AMD EPYC, Intel Xeon)."]}